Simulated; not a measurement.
{"material": "P4₂/m La₂Pd₂O₅(100) on I4₁/a SrZnF₄(101)", "family": "junctions of semiconductors and insulators", "design": {"substrate": "SrZnF4", "film": "La2Pd2O5", "fit": 1}, "method": "One abrupt interface between two stoichiometric slabs in vacuum, at 0 K, with the film strained to the substrate. Indices are on the axes of each space group's standard setting. Each crystal was relaxed beforehand in r²SCAN+rVV10 in VASP. The learned potential PET-MAD ranked its faces and endings, and with D3 chose the arrangement, and but for magnetic metals and some other magnets set the film's thinning and inner displacements and each slab's far face, which DFT holds as they are. r²SCAN+rVV10 in our DFT code (PAW, 480 eV, dipole correction) relaxed up to 6 Å on each side of the interface, and the same atoms of each slab alone, for up to three pairs of endings. The values are those of the pair with the highest work of separation less the cost of its two cuts, which is the potential's less what the bare slabs gain in DFT. Band edges are those of the unstrained bulk crystals in HSE06, plus any spin–orbit shift from r²SCAN in VASP, lined up by the atoms' potentials in each slab's middle, and followed to the interface along any field there.", "check_against_measurements": {"summary": "The valence offsets were compared with published measurements on 103 pairs, whatever face was measured, and the conduction offsets on 40, many of them derived from measured gaps. They were 0.91 and 0.93 eV off (root mean square). Half of the valence offsets were within 0.38 eV, but 19 missed by over 1 eV, and the worst by 3.9 eV. Sorted afterwards, those with a face that is said to be made neutral by a partly filled plane, or with a warning of a field, did no better than predicting no change, and those with a gap of over 6 eV were about 1.2 eV off. The work and the dipole are unchecked. About a fifth of the library was added after this comparison: most of its magnets, ordered alloys and semimetals, every crystal of over 24 atoms, and those with Pr, Nd or a noble gas.", "properties": {"valence offset": {"bar": "missed, with a mean error in a change of 0.92 eV, against a bar of 0.35 and 1.76 for predicting no change", "least_change_taken_as_resolved": "0.95 eV"}, "conduction offset": {"bar": "missed, with a mean error in a change of 0.70 eV, against a bar of 0.35 and 1.42 for predicting no change", "least_change_taken_as_resolved": "0.95 eV"}}}, "known_limit": "Our DFT code often warns that a k-mesh, which is shifted off Γ, lacks the crystal's symmetry. For 107 bulk crystals with that warning, the HSE06 gaps were within 0.1 eV of VASP's. Its effect on the slabs is untested.", "warnings": ["Nothing tests how far the two crystals would react in time, or whether this interface could be grown. Other faces, endings or oxygen contents can give very different values."], "caution": "Some of these results are doubtful; see the notes after them.", "substrate": {"formula": "SrZnF4", "space_group": "I4_1/a", "lattice_lengths_A": [5.427, 5.427, 11.55], "face": "(101)", "cells_in_the_ending": 1, "outer_planes_before_relaxing": "F, Zn at 0.4 Å, F at 0.8 Å, F at 1.2 Å", "on_the_relaxed_bare_face": "each element's outermost atom lies at a depth of 0.0 Å for F, 0.8 Å for Zn and 1.4 Å for Sr", "hse06_gap_eV": 7.66, "r2scan_rvv10_gap_without_spin_orbit_coupling_eV": 5.89, "spin_orbit_coupling_included": true, "bare_ionisation_energy_eV": 9.94, "bare_electron_affinity_eV": 2.29}, "film": {"formula": "La2Pd2O5", "space_group": "P4_2/m", "lattice_lengths_A": [6.678, 6.678, 5.611], "face": "(100)", "cells_in_the_ending": 1, "outer_planes_before_relaxing": "O, La at 0.7 Å, O₂ at 1.3 Å, La at 1.8 Å (the cut goes through a plane of O₂, and leaves it partly filled, with O)", "on_the_relaxed_bare_face": "each element's outermost atom lies at a depth of 0.0 Å for O, 0.7 Å for La and 2.1 Å for Pd", "note": "The lattice lengths are the unstrained crystal's, and the bare levels the strained film's.", "hse06_gap_eV": 2.86, "r2scan_rvv10_gap_without_spin_orbit_coupling_eV": 1.48, "spin_orbit_coupling_included": true, "bare_ionisation_energy_eV": 5.51, "bare_electron_affinity_eV": 2.65}, "fit": "2 cells of La₂Pd₂O₅(100) on 2 of SrZnF₄(101), with [001] along [010], in 69.3 Å² and 240 atoms; the film is strained by −3.3% and −4.5% in the plane and +4.2% along its normal", "values": {"valence_offset_eV": 3.83, "conduction_offset_eV": -0.96, "work_of_separation_J_per_m2": 1.54, "shortest_distance_across_A": 1.85, "interface_dipole_eV": -0.6, "alignment": "straddling (type I), with the lower conduction edge in La₂Pd₂O₅ and the higher valence edge in La₂Pd₂O₅"}, "standard_errors": {}, "definitions": {"valence_offset_eV": "The film's valence edge less the substrate's.", "conduction_offset_eV": "The film's conduction edge less the substrate's.", "work_of_separation_J_per_m2": "The energy to part the interface into two relaxed slabs, with the film still strained.", "shortest_distance_across_A": "The shortest distance between an atom of the substrate and one of the film.", "interface_dipole_eV": "How far joining raises the film's levels against the substrate's, from where a common vacuum level puts them."}, "search": ["the learned potential PET-MAD, with D3's dispersion, relaxed 32 placings, and has a work of separation of 1.61 J/m² for this one", "SrZnF₄ ends, before relaxing and in one cell of its face, in F, Zn at 0.4 Å, F at 0.8 Å, F at 1.2 Å", "La₂Pd₂O₅ ends, before relaxing and in one cell of its face, in O, La at 0.7 Å, O₂ at 1.3 Å, La at 1.8 Å (the cut goes through a plane of O₂, and leaves it partly filled, with O)"], "other_endings": [], "bonding": "shortest distance across 1.85 Å (O–Zn, the film's atom first); contacts within 1.17 times their covalent radii and 0.7 Å of both atoms' shortest: O–Zn 2.9 per nm² at 1.85–1.93 Å, La–F 11.6 per nm² at 2.36–2.86 Å, O–Sr 1.4 per nm² at 2.54 Å", "structure": {"cell_A": [[5.427, 0.0, 0.0], [0.0, 12.762, 0.0], [0.0, 0.0, 60.48]], "symbols": "F Zn F F Sr F F Sr F F Zn F F Zn F F Sr F F Sr F F Zn F F Zn F F Sr F F Sr F F Zn F F Zn F F Sr F F Sr F F Zn F F Zn F F Sr F F Sr F F Zn F F Zn F F Sr F F Sr F F Zn F F Zn F F Sr F F Sr F F Zn F F Zn F F Sr F F Sr F F Zn F O La O O La Pd O O Pd Pd O O Pd La O O La O O La O O La Pd Pd O O Pd O O Pd La O O La O O La O O La Pd Pd O O Pd O O Pd La O O La O O La O O La Pd Pd O O Pd O O Pd La O O La O O La O O La Pd O O Pd Pd O O Pd La O O La O O La O O La Pd Pd O O Pd O O Pd La O O La O O La O O La Pd Pd O O Pd O O Pd La O O La O O La O O La Pd Pd O O Pd O O Pd La O O La O", "substrate_atoms": 96, "positions_from_the_learned_potential_A": [[4.4, 0.72, 6.67], [5.37, 2.12, 7.44], [1.28, 3.64, 7.43], [4.2, 3.66, 7.67], [0.18, 5.72, 8.04], [1.43, 1.21, 8.3], [4.24, 1.17, 9.31], [2.67, 3.14, 9.4], [3.73, 5.38, 9.83], [0.99, 4.76, 10.18], [0.09, 0.46, 10.6], [1.32, 1.88, 11.03], [4.05, 3.1, 11.45], [0.0, 4.38, 11.81], [4.52, 0.29, 12.24], [4.52, 5.87, 12.62], [2.71, 1.77, 13.04], [1.37, 3.86, 13.06], [4.06, 3.44, 14.24], [2.71, 5.53, 14.26], [0.91, 1.43, 14.68], [3.62, 0.63, 15.06], [0.0, 2.92, 15.49], [1.37, 4.21, 15.89], [4.06, 5.39, 16.32], [2.71, 0.31, 16.72], [4.52, 2.59, 17.15], [1.8, 1.79, 17.53], [2.71, 4.07, 17.95], [1.37, 6.17, 17.97], [4.06, 5.75, 19.15], [5.43, 1.46, 19.17], [0.91, 3.74, 19.59], [3.62, 2.94, 19.97], [0.05, 5.31, 20.33], [4.05, 0.25, 20.85], [1.29, 1.44, 21.29], [2.79, 2.58, 21.6], [4.65, 4.83, 22.02], [2.04, 4.06, 22.59], [0.14, 12.68, 22.81], [4.05, 1.98, 23.03], [1.51, 1.58, 24.1], [0.12, 3.67, 23.93], [0.86, 6.44, 24.88], [3.94, 5.35, 24.81], [3.23, 1.57, 24.95], [1.41, 3.63, 26.02], [1.69, 7.1, 6.67], [2.65, 8.51, 7.44], [3.99, 10.02, 7.43], [1.49, 10.04, 7.67], [2.89, 12.1, 8.04], [4.15, 7.59, 8.3], [1.52, 7.55, 9.31], [5.38, 9.52, 9.4], [1.02, 11.76, 9.83], [3.7, 11.14, 10.18], [2.8, 6.84, 10.6], [4.04, 8.26, 11.03], [1.34, 9.48, 11.45], [2.71, 10.76, 11.81], [1.8, 6.67, 12.24], [1.8, 12.25, 12.62], [0.0, 8.15, 13.04], [4.08, 10.24, 13.06], [1.35, 9.82, 14.24], [5.43, 11.91, 14.26], [3.62, 7.81, 14.68], [0.91, 7.01, 15.06], [2.71, 9.3, 15.49], [4.08, 10.59, 15.89], [1.35, 11.77, 16.32], [0.0, 6.69, 16.72], [1.8, 8.97, 17.15], [4.52, 8.17, 17.53], [0.0, 10.45, 17.95], [4.08, 12.55, 17.97], [1.35, 12.13, 19.15], [2.71, 7.84, 19.17], [3.62, 10.12, 19.59], [0.91, 9.32, 19.97], [2.79, 11.65, 20.32], [1.45, 6.49, 20.88], [4.17, 7.55, 21.14], [0.04, 8.86, 21.66], [2.03, 11.39, 22.06], [4.68, 10.48, 22.39], [2.81, 6.38, 22.93], [1.53, 8.51, 22.84], [4.3, 8.13, 23.69], [2.85, 10.14, 24.03], [3.86, 12.46, 24.72], [1.06, 11.63, 24.77], [5.24, 8.0, 25.43], [1.36, 9.27, 25.87], [1.42, 8.78, 53.81], [5.32, 7.45, 53.09], [1.1, 5.51, 52.5], [3.87, 5.44, 52.54], [2.39, 3.53, 52.18], [2.53, 6.69, 51.73], [3.89, 8.07, 51.17], [1.17, 8.02, 51.07], [5.18, 4.86, 51.14], [5.2, 7.38, 49.77], [1.15, 4.19, 49.85], [3.82, 4.19, 49.81], [2.48, 5.53, 49.15], [2.49, 8.71, 48.82], [3.88, 6.76, 48.37], [1.08, 6.76, 48.36], [5.2, 4.66, 47.76], [1.15, 9.35, 46.99], [3.83, 9.35, 46.99], [5.2, 7.65, 46.21], [1.08, 5.54, 45.61], [3.9, 5.54, 45.61], [2.49, 3.6, 45.15], [2.49, 6.75, 44.81], [5.2, 4.91, 44.2], [3.83, 8.07, 44.14], [1.15, 8.08, 44.14], [5.2, 7.4, 42.82], [1.15, 4.24, 42.87], [3.83, 4.23, 42.87], [2.49, 5.56, 42.2], [2.49, 8.71, 41.87], [3.9, 6.77, 41.41], [1.08, 6.77, 41.41], [5.2, 4.66, 40.8], [1.15, 9.35, 40.03], [3.83, 9.35, 40.03], [5.2, 7.65, 39.26], [1.08, 5.54, 38.65], [3.9, 5.54, 38.65], [2.49, 3.6, 38.19], [2.49, 6.75, 37.85], [5.2, 4.91, 37.24], [3.83, 8.07, 37.19], [1.15, 8.08, 37.18], [5.2, 7.4, 35.86], [1.15, 4.24, 35.91], [3.83, 4.23, 35.91], [2.49, 5.56, 35.25], [2.49, 8.71, 34.91], [3.9, 6.77, 34.45], [1.08, 6.77, 34.45], [5.2, 4.66, 33.84], [1.15, 9.35, 33.07], [3.83, 9.35, 33.07], [5.2, 7.65, 32.3], [1.08, 5.54, 31.69], [3.89, 5.55, 31.7], [2.49, 3.61, 31.23], [2.49, 6.79, 30.92], [5.19, 4.94, 30.28], [3.82, 8.13, 30.27], [1.16, 8.13, 30.27], [5.21, 7.46, 28.99], [1.1, 4.27, 28.93], [3.81, 4.28, 28.96], [2.45, 5.63, 28.36], [2.61, 8.81, 27.88], [3.87, 6.84, 27.61], [1.08, 6.89, 27.61], [5.08, 4.91, 26.92], [4.13, 9.4, 26.14], [1.42, 2.4, 53.81], [5.32, 1.07, 53.09], [1.1, 11.9, 52.5], [3.87, 11.82, 52.54], [2.39, 9.91, 52.18], [2.53, 0.31, 51.73], [3.89, 1.69, 51.17], [1.17, 1.64, 51.07], [5.18, 11.24, 51.14], [5.2, 1.0, 49.77], [1.15, 10.57, 49.85], [3.82, 10.57, 49.81], [2.48, 11.91, 49.15], [2.49, 2.33, 48.82], [3.88, 0.38, 48.37], [1.08, 0.38, 48.36], [5.2, 11.04, 47.76], [1.15, 2.97, 46.99], [3.83, 2.97, 46.99], [5.2, 1.27, 46.21], [1.08, 11.92, 45.61], [3.9, 11.92, 45.61], [2.49, 9.98, 45.15], [2.49, 0.37, 44.81], [5.2, 11.29, 44.2], [3.83, 1.69, 44.14], [1.15, 1.7, 44.14], [5.2, 1.02, 42.82], [1.15, 10.62, 42.87], [3.83, 10.61, 42.87], [2.49, 11.94, 42.2], [2.49, 2.33, 41.87], [3.9, 0.39, 41.41], [1.08, 0.39, 41.41], [5.2, 11.04, 40.8], [1.15, 2.97, 40.03], [3.83, 2.97, 40.03], [5.2, 1.27, 39.26], [1.08, 11.92, 38.65], [3.9, 11.92, 38.65], [2.49, 9.98, 38.19], [2.49, 0.37, 37.85], [5.2, 11.29, 37.24], [3.83, 1.69, 37.19], [1.15, 1.7, 37.18], [5.2, 1.02, 35.86], [1.15, 10.62, 35.91], [3.83, 10.61, 35.91], [2.49, 11.94, 35.25], [2.49, 2.33, 34.91], [3.9, 0.39, 34.45], [1.08, 0.39, 34.45], [5.2, 11.04, 33.84], [1.15, 2.97, 33.07], [3.83, 2.97, 33.07], [5.2, 1.27, 32.3], [1.1, 11.94, 31.66], [3.91, 11.93, 31.66], [2.49, 10.0, 31.22], [2.5, 0.4, 30.89], [5.21, 11.32, 30.24], [3.83, 1.75, 30.22], [1.17, 1.75, 30.25], [5.23, 1.09, 28.93], [1.12, 10.64, 28.86], [3.84, 10.65, 28.93], [2.5, 11.99, 28.33], [2.56, 2.45, 27.88], [3.88, 0.44, 27.6], [1.16, 0.52, 27.57], [5.25, 11.36, 26.78], [4.06, 2.82, 26.04]], "relaxed_positions_A": [[4.4, 0.72, 6.67], [5.37, 2.12, 7.44], [1.28, 3.64, 7.43], [4.2, 3.66, 7.67], [0.18, 5.72, 8.04], [1.43, 1.21, 8.3], [4.24, 1.17, 9.31], [2.67, 3.14, 9.4], [3.73, 5.38, 9.83], [0.99, 4.76, 10.18], [0.09, 0.46, 10.6], [1.32, 1.88, 11.03], [4.05, 3.1, 11.45], [0.0, 4.38, 11.81], [4.52, 0.29, 12.24], [4.52, 5.87, 12.62], [2.71, 1.77, 13.04], [1.37, 3.86, 13.06], [4.06, 3.44, 14.24], [2.71, 5.53, 14.26], [0.91, 1.43, 14.68], [3.62, 0.63, 15.06], [0.0, 2.92, 15.49], [1.37, 4.21, 15.89], [4.06, 5.39, 16.32], [2.71, 0.31, 16.72], [4.52, 2.59, 17.15], [1.8, 1.79, 17.53], [2.71, 4.07, 17.95], [1.37, 6.17, 17.97], [4.06, 5.75, 19.15], [5.43, 1.46, 19.17], [0.91, 3.74, 19.59], [3.62, 2.94, 19.97], [0.03, 5.3, 20.36], [4.06, 0.23, 20.82], [1.31, 1.42, 21.25], [2.77, 2.6, 21.62], [4.6, 4.82, 22.02], [2.0, 4.09, 22.53], [0.13, 12.69, 22.82], [4.06, 1.99, 22.99], [1.53, 1.6, 24.03], [0.11, 3.68, 23.94], [0.87, 6.46, 24.83], [3.95, 5.37, 24.8], [3.23, 1.56, 24.96], [1.41, 3.6, 26.01], [1.69, 7.1, 6.67], [2.65, 8.51, 7.44], [3.99, 10.02, 7.43], [1.49, 10.04, 7.67], [2.89, 12.1, 8.04], [4.15, 7.59, 8.3], [1.52, 7.55, 9.31], [5.38, 9.52, 9.4], [1.02, 11.76, 9.83], [3.7, 11.14, 10.18], [2.8, 6.84, 10.6], [4.04, 8.26, 11.03], [1.34, 9.48, 11.45], [2.71, 10.76, 11.81], [1.8, 6.67, 12.24], [1.8, 12.25, 12.62], [0.0, 8.15, 13.04], [4.08, 10.24, 13.06], [1.35, 9.82, 14.24], [5.43, 11.91, 14.26], [3.62, 7.81, 14.68], [0.91, 7.01, 15.06], [2.71, 9.3, 15.49], [4.08, 10.59, 15.89], [1.35, 11.77, 16.32], [0.0, 6.69, 16.72], [1.8, 8.97, 17.15], [4.52, 8.17, 17.53], [0.0, 10.45, 17.95], [4.08, 12.55, 17.97], [1.35, 12.13, 19.15], [2.71, 7.84, 19.17], [3.62, 10.12, 19.59], [0.91, 9.32, 19.97], [2.77, 11.63, 20.35], [1.46, 6.47, 20.85], [4.19, 7.55, 21.11], [0.03, 8.87, 21.69], [1.99, 11.39, 22.07], [4.64, 10.51, 22.34], [2.81, 6.4, 22.96], [1.58, 8.54, 22.78], [4.35, 8.16, 23.66], [2.85, 10.15, 24.05], [3.84, 12.46, 24.68], [1.04, 11.63, 24.75], [5.24, 7.99, 25.46], [1.36, 9.27, 25.85], [1.42, 8.77, 53.78], [5.32, 7.45, 53.06], [1.1, 5.51, 52.47], [3.87, 5.43, 52.51], [2.39, 3.52, 52.15], [2.53, 6.69, 51.7], [3.89, 8.06, 51.14], [1.17, 8.01, 51.04], [5.18, 4.85, 51.11], [5.2, 7.37, 49.74], [1.15, 4.19, 49.82], [3.82, 4.19, 49.78], [2.48, 5.52, 49.12], [2.49, 8.7, 48.79], [3.88, 6.76, 48.34], [1.08, 6.76, 48.33], [5.2, 4.66, 47.73], [1.15, 9.34, 46.96], [3.83, 9.34, 46.96], [5.2, 7.65, 46.18], [1.08, 5.54, 45.58], [3.89, 5.53, 45.58], [2.49, 3.6, 45.12], [2.49, 6.75, 44.78], [5.2, 4.91, 44.17], [3.83, 8.07, 44.12], [1.15, 8.07, 44.11], [5.2, 7.39, 42.79], [1.15, 4.23, 42.84], [3.83, 4.23, 42.84], [2.49, 5.56, 42.18], [2.49, 8.7, 41.84], [3.9, 6.77, 41.38], [1.08, 6.77, 41.38], [5.2, 4.66, 40.77], [1.15, 9.34, 40.0], [3.83, 9.34, 40.0], [5.2, 7.65, 39.23], [1.08, 5.54, 38.62], [3.89, 5.53, 38.62], [2.49, 3.6, 38.16], [2.49, 6.75, 37.82], [5.2, 4.91, 37.21], [3.83, 8.07, 37.16], [1.15, 8.07, 37.16], [5.2, 7.39, 35.83], [1.15, 4.23, 35.88], [3.83, 4.23, 35.89], [2.49, 5.56, 35.22], [2.49, 8.7, 34.88], [3.9, 6.77, 34.42], [1.08, 6.77, 34.42], [5.2, 4.66, 33.81], [1.15, 9.34, 33.04], [3.83, 9.34, 33.04], [5.2, 7.65, 32.27], [1.08, 5.55, 31.66], [3.89, 5.55, 31.67], [2.49, 3.62, 31.22], [2.49, 6.79, 30.89], [5.19, 4.94, 30.26], [3.82, 8.14, 30.24], [1.16, 8.14, 30.24], [5.21, 7.48, 28.95], [1.11, 4.28, 28.9], [3.81, 4.28, 28.93], [2.45, 5.64, 28.31], [2.6, 8.81, 27.88], [3.88, 6.86, 27.56], [1.08, 6.9, 27.55], [5.1, 4.92, 26.92], [4.12, 9.41, 26.12], [1.42, 2.39, 53.78], [5.32, 1.07, 53.06], [1.1, 11.89, 52.47], [3.87, 11.81, 52.51], [2.39, 9.9, 52.15], [2.53, 0.31, 51.7], [3.89, 1.68, 51.14], [1.17, 1.63, 51.04], [5.18, 11.23, 51.11], [5.2, 0.99, 49.74], [1.15, 10.57, 49.82], [3.82, 10.57, 49.78], [2.48, 11.91, 49.12], [2.49, 2.32, 48.79], [3.88, 0.38, 48.34], [1.08, 0.37, 48.33], [5.2, 11.04, 47.73], [1.15, 2.96, 46.96], [3.83, 2.96, 46.96], [5.2, 1.27, 46.18], [1.08, 11.92, 45.58], [3.89, 11.92, 45.58], [2.49, 9.98, 45.12], [2.49, 0.37, 44.78], [5.2, 11.29, 44.17], [3.83, 1.69, 44.12], [1.15, 1.69, 44.11], [5.2, 1.01, 42.79], [1.15, 10.61, 42.84], [3.83, 10.61, 42.84], [2.49, 11.94, 42.18], [2.49, 2.32, 41.84], [3.9, 0.39, 41.38], [1.08, 0.39, 41.38], [5.2, 11.04, 40.77], [1.15, 2.96, 40.0], [3.83, 2.96, 40.0], [5.2, 1.27, 39.23], [1.08, 11.92, 38.62], [3.89, 11.92, 38.62], [2.49, 9.98, 38.16], [2.49, 0.37, 37.82], [5.2, 11.29, 37.21], [3.83, 1.69, 37.16], [1.15, 1.69, 37.16], [5.2, 1.01, 35.83], [1.15, 10.61, 35.88], [3.83, 10.61, 35.89], [2.49, 11.94, 35.22], [2.49, 2.32, 34.88], [3.9, 0.39, 34.42], [1.08, 0.39, 34.42], [5.2, 11.04, 33.81], [1.15, 2.96, 33.04], [3.83, 2.96, 33.04], [5.2, 1.27, 32.27], [1.09, 11.94, 31.63], [3.91, 11.94, 31.63], [2.49, 10.01, 31.21], [2.5, 0.41, 30.86], [5.21, 11.32, 30.21], [3.83, 1.76, 30.19], [1.17, 1.76, 30.21], [5.23, 1.09, 28.9], [1.12, 10.64, 28.82], [3.85, 10.65, 28.89], [2.5, 11.99, 28.28], [2.55, 2.44, 27.89], [3.88, 0.45, 27.54], [1.16, 0.53, 27.52], [5.25, 11.36, 26.79], [4.06, 2.84, 26.0]], "largest_force_eV_per_A": 0.029}, "notes_on_the_results": {"warnings": ["In the slab of La₂Pd₂O₅, the elements' potentials have shifted from the bulk's by amounts that differ by 0.32 eV, and their mean places its edges.", "La₂Pd₂O₅'s bare levels, and so the dipole, are those of its partly filled plane, and may be far from a real surface's. So may the line-up, where the crystals hardly bond.", "The joined cell has rearranged, moving an atom of F in SrZnF₄ by 3.0 Å, and another search could end elsewhere.", "The crystals have begun to react or mix, and the values include that. These atoms have lost at least half of their shortest bonds to their own crystal, and are bonded to the other: 1 F of SrZnF₄ (from Zn to La)."]}, "run_times": ["structure search with the learned potential PET-MAD and D3 (240 atoms): 700 s on 16 vCPUs (AMD EPYC).", "r²SCAN+rVV10 potentials and edges of a bulk crystal in our DFT code, 2 runs (12 to 18 atoms): 8 to 11 s each on 16 vCPUs (AMD EPYC, Intel Xeon).", "HSE06 band edges of a bulk crystal in our DFT code, 2 runs (12 to 18 atoms): 19 to 20 s each on 16 vCPUs (AMD EPYC, Intel Xeon).", "r²SCAN+rVV10 relaxation of a slab in our DFT code, 3 runs (96 to 240 atoms): 180 to 2,999 s each on 16 vCPUs (Intel Xeon).", "r²SCAN+rVV10 single point of a slab in our DFT code, 3 runs (96 to 240 atoms): 60 to 447 s each on 16 vCPUs (Intel Xeon)."]}